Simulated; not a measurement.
{"formula": "Fr3GeS3", "space_group": "C2/m", "property": "relaxed structure and formation energy", "method": {"name": "r²SCAN+rVV10", "program": "dft", "known_error": "On compounds with a large volume per atom in our tests, it missed measured formation enthalpies by 0.06 eV per atom and volumes by 1.7% on average."}, "notes": ["A learned potential took the relaxation's first steps, and DFT finished it. No distortion of lower symmetry was looked for, except any that an order of spins or orbitals brings, so the crystal may be unstable against one.", "The values with spin–orbit coupling rest on a further run, with no atom moved. All the others leave it out.", "The hull is built from a list of measured and predicted phases of these elements, in the same method. Most of those were relaxed by a learned potential and then loosely by DFT, which in a few left the potential's cell as it was.", "A label such as Fr1 counts that element's sites, in the structure's order.", "Nearly all the compounds of Fr from which the hull is built are copies of like elements' compounds, so a missing competing phase is likelier than usual.", "Francium has no stable isotope, so this crystal is radioactive.", "The gap in r²SCAN+rVV10 is typically 20 to 30% too narrow, by our tests."], "caution": "Some of these results are doubtful; see the notes after them.", "structure": {"cell": {"a": 9.44, "b": 13.577, "c": 8.731, "beta": 114.89}, "sites": [["Fr", "4e", 0.25, 0.25, 0], ["Fr", "4h", 0, 0.1722, 0.5], ["Fr", "4i", 0.27, 0, 0.3139], ["Ge", "4i", 0.3898, 0, 0.8521], ["S", "4i", 0.1553, 0, 0.8595], ["S", "8j", 0.0904, 0.3656, 0.2866]], "relaxed_in": "r²SCAN+rVV10", "before_relaxation": {"source": "a guess, made by putting other elements into another crystal's structure, with its cell estimated from like compounds, by learned potentials and a fit to DFT's volumes", "space_group": "C2/m", "cell": {"a": 9.568, "b": 13.714, "c": 8.914, "beta": 115.81}, "sites": [["Fr", "4e", 0.25, 0.25, 0], ["Fr", "4h", 0, 0.1706, 0.5], ["Fr", "4i", 0.2753, 0, 0.3131], ["Ge", "4i", 0.3878, 0, 0.8509], ["S", "4i", 0.1519, 0, 0.8587], ["S", "8j", 0.0931, 0.3644, 0.2881]]}}, "values": {"formation_energy_eV_per_atom": -1.192, "energy_above_hull_meV_per_atom": 0, "band_gap_eV": 2.29, "gap_is_direct": false, "least_direct_gap_eV": 2.47, "density_g_per_cm3": 5.48, "volume_Å3_per_atom": 36.25, "magnetic_order": "none", "formation_energy_with_spin_orbit_eV_per_atom": -1.195, "band_gap_with_spin_orbit_eV": 2.28, "least_direct_gap_with_spin_orbit_eV": 2.46, "dimensions_of_bonding": 3, "is_polar": false, "nearest_neighbours_Å": {"Ge–S": 2.24, "Fr–S": 3.51}, "neighbours": {"Fr1": "6 S (2 at 3.51, 2 at 3.59 and 2 at 3.76 Å)", "Fr2": "6 S (2 at 3.53, 2 at 3.55 and 2 at 3.69 Å)", "Fr3": "6 S (2 at 3.62, 2 at 3.65 and 2 at 3.66 Å)", "Ge": "3 S at 2.24 Å and 1 Ge at 2.55 Å [GeS₃, with angles of 109°]", "S1": "1 Ge at 2.24 Å and 6 Fr (2 at 3.59, 2 at 3.65 and 2 at 3.69 Å)", "S2": "1 Ge at 2.24 Å and 6 Fr at 3.51 to 3.76 Å"}, "lowest_mixture_of_other_formulas": [{"formula": "Fr4GeS4", "space_group": "P4_2/nmc", "share_of_atoms": 0.964, "formation_energy_eV_per_atom": -1.21, "structure_is_by_analogy": true}, {"formula": "Ge", "share_of_atoms": 0.036}], "energy_above_that_mixture_meV_per_atom": -24}, "notes_on_the_results": {"notes": ["The formation energy is relative to bcc Fr (a calculated form, as the solid has never been made), diamond Ge and orthorhombic S₈.", "Another structure of this formula, one built by analogy with a form of Cs₃GeSe₃, in space group C2/c, is level with the crystal, and has nearly the same volume.", "The relaxed crystal is itself among the listed phases, one built by analogy with a form of K₃GeS₃.", "No moments survive from a start with parallel spins.", "The band gap is indirect, from a point near k = (0.26, 1, −0.05) to a point near k = (0.22, 0, 0.32). The least direct gap lies at a point near k = (0.35, 0, 0.25). Here k is in the reciprocal axes of the conventional cell."]}, "run_times": {"relaxation_and_ground_state": ["The learned potential PET-MAD, first guess at the structure, which DFT may not use (14 atoms): 10 s on 4 vCPUs (AMD EPYC).", "r²SCAN+rVV10 single point (14 atoms, 3×3×3 k-mesh, spin-polarised): 24 s on 16 vCPUs (AMD EPYC).", "r²SCAN+rVV10 single point (14 atoms, 16 k-points): 56 s on 4 vCPUs (Intel Xeon).", "r²SCAN+rVV10 relaxation, 2 runs (14 atoms): 21 s (84 k-points, 2 steps) and 36 s (3×3×3 k-mesh, 6 steps) on 16 vCPUs (AMD EPYC).", "r²SCAN+rVV10 single point with band energies, 3 runs (14 atoms, 3×3×3 k-mesh): from 36 s (bands at 30 k-points) to 42 s (bands at 53 k-points) on 16 vCPUs (Intel Xeon), summing to 2.0 min.", "r²SCAN+rVV10+SOC single point with band energies (14 atoms, 16 k-points, bands at 14 k-points): 2.5 min on 16 vCPUs (Intel Xeon).", "Together these used 97 vCPU-minutes."]}}